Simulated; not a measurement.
{"material": "Pnma Ca₂Sn(101) on C2/m MgV₂O₆(001)", "family": "junctions of semiconductors and insulators", "design": {"substrate": "MgV2O6", "film": "Ca2Sn", "fit": 1}, "method": "One abrupt interface between two stoichiometric slabs in vacuum, at 0 K, with the film strained to the substrate. Indices are on the axes of each space group's standard setting. Each crystal was relaxed beforehand in r²SCAN+rVV10 in VASP. The learned potential PET-MAD ranked its faces and endings, and with D3 chose the arrangement, and but for magnetic metals and some other magnets set the film's thinning and inner displacements and each slab's far face, which DFT holds as they are. r²SCAN+rVV10 in our DFT code (PAW, 480 eV, dipole correction) relaxed up to 6 Å on each side of the interface, and the same atoms of each slab alone, for up to three pairs of endings. The values are those of the pair with the highest work of separation less the cost of its two cuts, which is the potential's less what the bare slabs gain in DFT. Band edges are those of the unstrained bulk crystals in HSE06, plus any spin–orbit shift from r²SCAN in VASP, lined up by the atoms' potentials in each slab's middle, and followed to the interface along any field there.", "check_against_measurements": {"summary": "The valence offsets were compared with published measurements on 103 pairs, whatever face was measured, and the conduction offsets on 40, many of them derived from measured gaps. They were 0.91 and 0.93 eV off (root mean square). Half of the valence offsets were within 0.38 eV, but 19 missed by over 1 eV, and the worst by 3.9 eV. Sorted afterwards, those with a face that is said to be made neutral by a partly filled plane, or with a warning of a field, did no better than predicting no change, and those with a gap of over 6 eV were about 1.2 eV off. The work and the dipole are unchecked. About a fifth of the library was added after this comparison: most of its magnets, ordered alloys and semimetals, every crystal of over 24 atoms, and those with Pr, Nd or a noble gas.", "properties": {"valence offset": {"bar": "missed, with a mean error in a change of 0.92 eV, against a bar of 0.35 and 1.76 for predicting no change", "least_change_taken_as_resolved": "0.95 eV"}, "conduction offset": {"bar": "missed, with a mean error in a change of 0.70 eV, against a bar of 0.35 and 1.42 for predicting no change", "least_change_taken_as_resolved": "0.95 eV"}}}, "known_limit": "Our DFT code often warns that a k-mesh, which is shifted off Γ, lacks the crystal's symmetry. For 107 bulk crystals with that warning, the HSE06 gaps were within 0.1 eV of VASP's. Its effect on the slabs is untested.", "warnings": ["Nothing tests how far the two crystals would react in time, or whether this interface could be grown. Other faces, endings or oxygen contents can give very different values."], "caution": "Some of these results are doubtful; see the notes after them.", "substrate": {"formula": "MgV2O6", "space_group": "C2/m", "lattice_lengths_A": [9.242, 3.469, 6.634], "face": "(001)", "cells_in_the_ending": 1, "outer_planes_before_relaxing": "O, V at 0.5 Å, O at 0.9 Å, O at 2.0 Å", "on_the_relaxed_bare_face": "each element's outermost atom lies at a depth of 0.0 Å for O, 0.6 Å for V and 2.8 Å for Mg", "hse06_gap_eV": 3.98, "r2scan_rvv10_gap_without_spin_orbit_coupling_eV": 2.85, "spin_orbit_coupling_included": false, "bare_ionisation_energy_eV": 8.02, "bare_electron_affinity_eV": 4.04}, "film": {"formula": "Ca2Sn", "space_group": "Pnma", "lattice_lengths_A": [7.907, 5.04, 9.531], "face": "(101)", "cells_in_the_ending": 1, "outer_planes_before_relaxing": "CaSn, Ca at 0.4 Å, Ca at 0.8 Å, Sn at 1.3 Å", "on_the_relaxed_bare_face": "each element's outermost atom lies at a depth of 0.0 Å for Ca and 0.1 Å for Sn", "note": "The lattice lengths are the unstrained crystal's, and the bare levels the strained film's.", "hse06_gap_eV": 0.38, "r2scan_rvv10_gap_without_spin_orbit_coupling_eV": 0.31, "spin_orbit_coupling_included": true, "bare_ionisation_energy_eV": 3.21, "bare_electron_affinity_eV": 2.83}, "fit": "1 cell of Ca₂Sn(101) on 4 of MgV₂O₆(001), with [010] along [110], in 64.1 Å² and 156 atoms; the film is strained by +4.9% and −2.1% in the plane and −0.1% along its normal", "values": {"valence_offset_eV": 3.28, "conduction_offset_eV": -0.33, "work_of_separation_J_per_m2": 1.95, "shortest_distance_across_A": 2.2, "interface_dipole_eV": -1.54, "alignment": "straddling (type I), with the lower conduction edge in Ca₂Sn and the higher valence edge in Ca₂Sn"}, "standard_errors": {}, "definitions": {"valence_offset_eV": "The film's valence edge less the substrate's.", "conduction_offset_eV": "The film's conduction edge less the substrate's.", "work_of_separation_J_per_m2": "The energy to part the interface into two relaxed slabs, with the film still strained.", "shortest_distance_across_A": "The shortest distance between an atom of the substrate and one of the film.", "interface_dipole_eV": "How far joining raises the film's levels against the substrate's, from where a common vacuum level puts them."}, "search": ["the learned potential PET-MAD, with D3's dispersion, relaxed 32 placings, and has a work of separation of 2.10 J/m² for this one", "MgV₂O₆ ends, before relaxing and in one cell of its face, in O, V at 0.5 Å, O at 0.9 Å, O at 2.0 Å", "Ca₂Sn ends, before relaxing and in one cell of its face, in CaSn, Ca at 0.4 Å, Ca at 0.8 Å, Sn at 1.3 Å"], "other_endings": [], "bonding": "shortest distance across 2.20 Å (Ca–O, the film's atom first); contacts within 1.17 times their covalent radii and 0.7 Å of both atoms' shortest: Ca–O 26.5 per nm² at 2.20–2.78 Å, Sn–V 1.6 per nm² at 2.73 Å, Ca–V 1.6 per nm² at 2.85 Å", "structure": {"cell_A": [[-1.734, 4.621, 0.0], [-12.141, -4.621, 0.0], [0.0, 0.0, 56.0]], "symbols": "O V O O Mg O O V O O V O O Mg O O V O O V O O Mg O O V O O V O O Mg O O V O O V O O Mg O O V O O V O O Mg O O V O O V O O Mg O O V O O V O O Mg O O V O O V O O Mg O O V O O V O O Mg O O V O O V O O Mg O O V O O V O O Mg O O V O Sn Ca Ca Ca Sn Ca Ca Sn Ca Ca Ca Sn Sn Ca Ca Ca Sn Ca Ca Sn Ca Ca Ca Sn Sn Ca Ca Ca Sn Ca Ca Sn Ca Ca Ca Sn Sn Ca Ca Ca Sn Ca Ca Sn Ca Ca Ca Sn", "substrate_atoms": 108, "positions_from_the_learned_potential_A": [[-8.67, 1.05, 7.53], [-6.93, 1.29, 8.17], [-5.2, -1.78, 8.65], [-6.93, 0.37, 9.57], [-5.21, -0.68, 10.34], [-6.94, -1.82, 11.04], [-8.67, 0.35, 12.08], [-8.67, 1.97, 12.49], [-6.94, 2.22, 13.03], [-6.94, -0.96, 13.78], [-5.2, -0.69, 14.31], [-8.67, 0.94, 14.71], [-5.2, -1.52, 15.77], [-8.67, 1.96, 16.44], [-6.94, 0.83, 17.12], [-6.94, -1.63, 18.18], [-6.94, -0.0, 18.57], [-8.67, 0.26, 19.11], [-6.94, 1.7, 19.86], [-6.95, -2.62, 20.31], [-6.95, -1.04, 20.85], [-8.81, 1.1, 21.73], [-10.48, 0.02, 22.45], [-6.51, 0.29, 24.34], [-6.54, -2.44, 23.89], [-5.74, -1.23, 24.66], [-8.05, -1.54, 25.96], [-5.2, 1.05, 7.53], [-3.47, 1.29, 8.17], [-3.46, 2.84, 8.65], [-3.47, 0.37, 9.57], [-3.47, 3.94, 10.34], [-5.2, 2.8, 11.04], [-5.2, 0.35, 12.08], [-5.2, 1.97, 12.49], [-3.47, 2.22, 13.03], [-3.47, -0.96, 13.78], [-3.47, 3.93, 14.31], [-5.2, 0.94, 14.71], [-3.47, 3.1, 15.77], [-5.2, 1.96, 16.44], [-3.47, 0.83, 17.12], [-5.2, 2.99, 18.18], [-3.47, -0.0, 18.57], [-5.2, 0.26, 19.11], [-3.47, 1.7, 19.86], [-5.2, 1.89, 20.48], [-3.43, -1.14, 20.97], [-5.23, 1.01, 21.93], [-7.18, 0.2, 22.39], [-3.09, 3.6, 23.32], [-2.89, 1.21, 24.44], [-2.39, 2.79, 24.63], [-4.15, -1.17, 24.06], [-1.73, 1.05, 7.53], [-12.14, -3.34, 8.17], [-12.14, -1.78, 8.65], [-12.14, -4.25, 9.57], [-12.14, -0.68, 10.34], [-1.73, 2.8, 11.04], [-1.73, 0.35, 12.08], [-1.73, 1.97, 12.49], [-12.14, -2.4, 13.03], [-1.73, 3.66, 13.78], [-12.14, -0.69, 14.31], [-1.73, 0.94, 14.71], [-12.14, -1.52, 15.77], [-1.73, 1.96, 16.44], [-12.14, -3.79, 17.12], [-1.73, 2.99, 18.18], [-1.73, 4.62, 18.57], [-1.73, 0.26, 19.11], [-12.14, -2.92, 19.86], [-1.74, 1.96, 20.36], [-1.71, 3.58, 20.74], [-1.65, 1.14, 21.84], [-3.05, -0.09, 22.68], [-11.99, -1.2, 23.17], [-11.85, -3.92, 24.37], [-11.9, -2.24, 24.5], [-13.13, -1.7, 25.88], [-10.41, -3.57, 7.53], [-10.4, 1.29, 8.17], [-8.67, -1.78, 8.65], [-10.4, 0.37, 9.57], [-8.68, -0.68, 10.34], [-10.41, -1.82, 11.04], [-12.14, 0.35, 12.08], [-10.4, -2.65, 12.49], [-8.67, -2.4, 13.03], [-10.41, -0.96, 13.78], [-8.67, -0.69, 14.31], [-10.41, -3.69, 14.71], [-8.67, -1.52, 15.77], [-10.41, -2.66, 16.44], [-10.41, 0.83, 17.12], [-10.41, -1.63, 18.18], [-10.41, -0.0, 18.57], [-12.14, 0.26, 19.11], [-8.67, -2.92, 19.86], [-10.41, -2.65, 20.34], [-10.41, -1.04, 20.75], [-10.36, -3.46, 21.84], [-13.73, 0.05, 22.39], [-8.87, -0.88, 23.4], [-10.61, 0.85, 24.49], [-9.12, -2.07, 24.58], [-10.56, -1.86, 25.84], [-6.37, 2.23, 48.46], [-3.27, 0.78, 48.47], [-9.33, 1.11, 48.02], [-11.7, -2.43, 47.93], [-2.08, 3.88, 47.26], [-6.28, -0.37, 46.89], [-4.76, 2.85, 45.87], [-9.16, -1.47, 45.88], [-11.86, 0.15, 45.2], [-1.53, 1.44, 44.69], [-8.11, 1.58, 44.41], [-4.69, 0.24, 44.16], [-13.58, -0.52, 42.59], [-10.11, -1.82, 42.47], [-4.66, 2.9, 42.17], [-6.49, -0.45, 41.76], [-9.16, 1.18, 41.19], [-1.4, 1.48, 40.89], [-11.91, 0.12, 39.9], [-4.16, 0.43, 39.6], [-6.82, 2.06, 39.02], [-8.65, -1.3, 38.61], [-3.21, 3.43, 38.32], [-11.88, -2.5, 38.19], [-8.63, 1.36, 36.51], [-5.16, 0.07, 36.38], [-11.85, 0.16, 36.09], [-1.54, 1.43, 35.68], [-4.21, 3.06, 35.11], [-8.59, -1.26, 34.81], [-6.97, 2.01, 33.81], [-11.35, -2.31, 33.51], [-1.87, 3.94, 32.94], [-3.7, 0.59, 32.53], [-10.4, 0.69, 32.24], [-6.93, -0.61, 32.1], [-3.62, 3.74, 30.27], [-11.75, -2.74, 30.52], [-8.02, 1.68, 30.0], [-9.19, -1.67, 27.86], [-11.21, 0.2, 29.19], [-4.63, 0.89, 29.09], [-1.58, 2.4, 27.95], [-5.27, -1.62, 27.3], [-8.51, 0.68, 25.49], [-12.12, 0.26, 26.1], [-4.95, 1.63, 25.19], [-2.46, -0.64, 27.25]], "relaxed_positions_A": [[-8.67, 1.05, 7.53], [-6.93, 1.29, 8.17], [-5.2, -1.78, 8.65], [-6.93, 0.37, 9.57], [-5.21, -0.68, 10.34], [-6.94, -1.82, 11.04], [-8.67, 0.35, 12.08], [-8.67, 1.97, 12.49], [-6.94, 2.22, 13.03], [-6.94, -0.96, 13.78], [-5.2, -0.69, 14.31], [-8.67, 0.94, 14.71], [-5.2, -1.52, 15.77], [-8.67, 1.96, 16.44], [-6.94, 0.83, 17.12], [-6.94, -1.63, 18.18], [-6.94, -0.0, 18.57], [-8.67, 0.26, 19.11], [-6.94, 1.7, 19.86], [-6.95, -2.61, 20.32], [-6.95, -1.01, 20.83], [-8.79, 1.12, 21.73], [-10.45, 0.04, 22.48], [-6.5, 0.32, 24.37], [-6.62, -2.42, 23.93], [-5.76, -1.23, 24.68], [-8.06, -1.54, 26.01], [-5.2, 1.05, 7.53], [-3.47, 1.29, 8.17], [-3.46, 2.84, 8.65], [-3.47, 0.37, 9.57], [-3.47, 3.94, 10.34], [-5.2, 2.8, 11.04], [-5.2, 0.35, 12.08], [-5.2, 1.97, 12.49], [-3.47, 2.22, 13.03], [-3.47, -0.96, 13.78], [-3.47, 3.93, 14.31], [-5.2, 0.94, 14.71], [-3.47, 3.1, 15.77], [-5.2, 1.96, 16.44], [-3.47, 0.83, 17.12], [-5.2, 2.99, 18.18], [-3.47, -0.0, 18.57], [-5.2, 0.26, 19.11], [-3.47, 1.7, 19.86], [-5.2, 1.9, 20.49], [-3.43, -1.12, 20.96], [-5.25, 1.03, 21.92], [-7.2, 0.16, 22.43], [-3.06, 3.52, 23.27], [-2.91, 1.09, 24.42], [-2.36, 2.66, 24.55], [-4.19, -1.22, 24.04], [-1.73, 1.05, 7.53], [-12.14, -3.34, 8.17], [-12.14, -1.78, 8.65], [-12.14, -4.25, 9.57], [-12.14, -0.68, 10.34], [-1.73, 2.8, 11.04], [-1.73, 0.35, 12.08], [-1.73, 1.97, 12.49], [-12.14, -2.4, 13.03], [-1.73, 3.66, 13.78], [-12.14, -0.69, 14.31], [-1.73, 0.94, 14.71], [-12.14, -1.52, 15.77], [-1.73, 1.96, 16.44], [-12.14, -3.79, 17.12], [-1.73, 2.99, 18.18], [-1.73, 4.62, 18.57], [-1.73, 0.26, 19.11], [-12.14, -2.92, 19.86], [-1.73, 1.95, 20.37], [-1.72, 3.59, 20.73], [-1.64, 1.14, 21.84], [-3.02, -0.14, 22.71], [-11.98, -1.17, 23.11], [-11.86, -3.93, 24.34], [-11.88, -2.25, 24.43], [-13.11, -1.73, 25.82], [-10.41, -3.57, 7.53], [-10.4, 1.29, 8.17], [-8.67, -1.78, 8.65], [-10.4, 0.37, 9.57], [-8.68, -0.68, 10.34], [-10.41, -1.82, 11.04], [-12.14, 0.35, 12.08], [-10.4, -2.65, 12.49], [-8.67, -2.4, 13.03], [-10.41, -0.96, 13.78], [-8.67, -0.69, 14.31], [-10.41, -3.69, 14.71], [-8.67, -1.52, 15.77], [-10.41, -2.66, 16.44], [-10.41, 0.83, 17.12], [-10.41, -1.63, 18.18], [-10.41, -0.0, 18.57], [-12.14, 0.26, 19.11], [-8.67, -2.92, 19.86], [-10.4, -2.62, 20.35], [-10.4, -1.01, 20.74], [-10.36, -3.42, 21.85], [-13.67, -0.02, 22.41], [-8.84, -0.84, 23.41], [-10.61, 0.84, 24.49], [-9.09, -2.07, 24.57], [-10.56, -1.84, 25.78], [-6.49, 2.23, 48.53], [-3.39, 0.78, 48.54], [-9.45, 1.11, 48.08], [-11.82, -2.43, 47.99], [-2.2, 3.88, 47.33], [-6.4, -0.37, 46.95], [-4.88, 2.85, 45.93], [-9.28, -1.47, 45.94], [-11.99, 0.15, 45.26], [-1.65, 1.43, 44.76], [-8.23, 1.57, 44.48], [-4.81, 0.24, 44.22], [-13.71, -0.52, 42.66], [-10.23, -1.82, 42.53], [-4.79, 2.89, 42.24], [-6.62, -0.45, 41.82], [-9.29, 1.17, 41.25], [-1.52, 1.48, 40.95], [-12.04, 0.12, 39.96], [-4.28, 0.43, 39.66], [-6.95, 2.06, 39.09], [-8.77, -1.3, 38.68], [-3.33, 3.43, 38.38], [-12.0, -2.5, 38.25], [-8.76, 1.36, 36.58], [-5.28, 0.06, 36.45], [-11.98, 0.16, 36.16], [-1.67, 1.43, 35.74], [-4.34, 3.06, 35.17], [-8.71, -1.26, 34.87], [-7.09, 2.0, 33.88], [-11.47, -2.31, 33.58], [-2.0, 3.94, 33.0], [-3.82, 0.59, 32.59], [-10.52, 0.69, 32.3], [-7.05, -0.62, 32.17], [-3.68, 3.67, 30.38], [-11.93, -2.76, 30.56], [-8.08, 1.72, 30.08], [-9.28, -1.69, 27.85], [-11.33, 0.18, 29.2], [-4.68, 0.94, 29.1], [-1.59, 2.43, 27.88], [-5.25, -1.61, 27.34], [-8.51, 0.66, 25.52], [-12.12, 0.23, 26.06], [-4.94, 1.66, 25.2], [-2.46, -0.62, 27.39]], "largest_force_eV_per_A": 0.071}, "notes_on_the_results": {"warnings": ["The joined cell has rearranged, moving an atom of O in MgV₂O₆ by 2.3 Å and an atom of Ca in Ca₂Sn by 2.4 Å, and another search could end elsewhere.", "The crystals have begun to react or mix, and the values include that. These atoms have lost at least half of their shortest bonds to their own crystal, and are bonded to the other: 2 O of MgV₂O₆ (from V to Ca) and 1 Ca of Ca₂Sn (from Sn to O)."]}, "run_times": ["structure search with the learned potential PET-MAD and D3 (156 atoms): 468 s on 16 vCPUs (AMD EPYC).", "r²SCAN+rVV10 potentials and edges of a bulk crystal in our DFT code, 2 runs (9 to 12 atoms): 6 to 7 s each on 16 vCPUs (AMD EPYC).", "HSE06 band edges of a bulk crystal in our DFT code, 2 runs (9 to 12 atoms): 11 to 13 s each on 16 vCPUs (AMD EPYC, Intel Xeon).", "r²SCAN+rVV10 relaxation of a slab in our DFT code, 3 runs (48 to 156 atoms): 96 to 608 s each on 16 vCPUs (Intel Xeon).", "r²SCAN+rVV10 single point of a slab in our DFT code, 3 runs (48 to 156 atoms): 37 to 224 s each on 16 vCPUs (Intel Xeon)."]}